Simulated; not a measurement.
{"reaction": "Rh(EtCp)(cod) + HI → Rh(cod)I + EtCpH", "what": "Protolysis in the gas: the I of HI takes the place of EtCp on Rh, and that leaves with its H.", "abbreviations": {"EtCpH": "1-ethylcyclopentadiene, C7H10", "EtCp": "ethylcyclopentadienyl, C7H9", "cod": "1,5-cyclooctadiene, C8H12"}, "about": "One reaction of two uncharged molecules in the gas. The first is a precursor for atomic layer or chemical vapour deposition, a fragment of one or the product of its earlier exchanges, and the other a co-reactant, etchant, by-product or radical that it may meet. Such reactions run where doses overlap, and are only analogues of those on a surface. The reaction was listed by rule, so the same pair may react faster in another way, and its molecules may never have been made. Each is taken as a monomer, though some, such as BH3 and many of Al's, dimerise. Formulas show which atoms are joined, and no multiple bonds.", "method": {"program": "PySCF 2.15.1, in Gaussian basis sets with density fitting. Elements beyond Kr have scalar-relativistic core potentials, and lighter ones no relativity.", "search": "The learned potential OrbMol-v2 searched each molecule's shapes, conformers and spins. It sought the path from random guesses with the bonds half made, and by drawing the free molecules together, and followed each saddle down on both sides. Isomers of one complex are taken to interconvert freely.", "structures": "The lowest few forms of each molecule and the lowest path's saddles were relaxed in ωB97X-D3(BJ), in def2-TZVP with def2-SVP on C and H. So were that path's intermediates, and the reactants' complex and the deepest one where the potential binds them by over 34 kJ/mol, in one whole spin. That functional also gave the harmonic vibrations (by finite differences), the dipoles, the Mayer bond orders and the Hirshfeld charges, whose free atoms are spherical, spin-restricted Hartree–Fock ones.", "energies": "Single points on those structures in def2-TZVPD, with no counterpoise correction. ωB97M-V is the main method, and each molecule has the spin that is lowest in it. Open shells are unrestricted, and so is a singlet saddle, pair's complex or molecule with a partly filled d shell, where ωB97X-D3(BJ) finds that lower. Those states were tested for stability only in that functional, from which the others start. The d⁰ molecules of Cr, Ru and Os were tested too, unless a doubt says otherwise, but are taken as open shells only where all four functionals prefer that by 8 kJ/mol or more, since exact exchange favours it. Other singlet molecules are restricted and untested. r²SCAN has no exact exchange, and usually puts barriers too low. Spin–orbit coupling is left out, but for the levels of free O, OH and halogen atoms, which are from separate first-order PBE0 runs in our DFT code.", "thermal_terms": "Ideal gases at 1 bar, of rigid rotors with unscaled harmonic vibrations, each in one conformer. The entropy of modes under about 100 cm⁻¹ is damped by Grimme's formula. All the methods share these terms.", "rates": "Transition-state theory from the free reactants over each saddle, with Eckart's tunnelling. That is in series with their meeting, as hard spheres 5 Å across, and with the products' parting, by detailed balance with such a meeting (or for a single product, with its falling apart at kT/h). They're forward rates, in the limit of high pressure, with any complex in a steady state. An error of 10 kJ/mol changes one eightfold at 300 °C. The shared entropies' error can be tenfold too, and isn't in the spread."}, "known_errors": ["Against measurements on small molecules, ωB97M-V missed three of our five marks. Its reaction enthalpies are off by 7 kJ/mol on average (8%) in 27 cases with no transition metal, which passed, and by 20 (24%) in 14 with one, which missed. Its 16 rates of abstraction are off threefold on average, which passed. Its 12 other rates are off twentyfold, and their changes between like cases by 106%, which missed. The worst are its only two of transition metals: Ti(NMe2)4 with NH3 is ten million times too slow, for no known reason, and Fe(CO)4 with H2, which changes spin, 20,000 times too fast. Its 20 activation energies are off by 7 kJ/mol (42%), which missed. In that order CCSD(T), which lacks that Ti case, is off by 6%, 16%, elevenfold, eightfold and 21%. Four more cases have no calculated rate. Nearly all the rates are of silanes and germanes, and none is of Mo, W, Ru, Rh or Ir, nor of an exchange between centres, a silylation, an addition to an oxo or a transfer of O.", "In 47 random cases with a rate, most of them small, a separate search from other random starts gave one over ten times higher in 1 (2%), by 300,000 times, and over ten times lower in 2.", "DFT refines only the potential's lowest saddle for a stage, unless that fails. "], "molecules": {"Rh(EtCp)(cod)": {"spin": "singlet", "reacting_bonds": ["Rh–C 2.21 Å, order 0.45; summed over that group's 5 donor atoms, 1.80"], "charges_e": ["Rh +0.35"], "dipole_D": 0.41, "symmetry_number": 1}, "HI": {"spin": "singlet", "reacting_bonds": ["H–I 1.61 Å, order 0.99"], "dipole_D": 0.51, "symmetry_number": 1}, "Rh(cod)I": {"spin": "singlet", "reacting_bonds": ["Rh–I 2.56 Å, order 0.90"], "charges_e": ["Rh +0.31"], "dipole_D": 6.06, "symmetry_number": 1}, "EtCpH": {"spin": "singlet", "reacting_bonds": ["H–C 1.11 Å, order 0.92"], "dipole_D": 0.76, "symmetry_number": 1}}, "reaction_enthalpy_at_298_K_kJ_mol": {"ωB97M-V": 60.2, "PW6B95-D3(BJ)": 51.1, "PBE0-D3(BJ)": 48.6, "r²SCAN-D4": 52.1, "range": "11.6 kJ/mol, 22% of their mean size", "signs": "agree"}, "of_which_zero_point_kJ_mol": 10.1, "reaction_entropy_at_298_K_J_mol_K": 56.9, "ωB97M-V_reaction_free_energy_at_1_bar_kJ_mol": {"100 °C": 38.9, "200 °C": 33.4, "300 °C": 28.0, "400 °C": 22.8}, "paths": [{"whole_spin": "singlet", "tries": 256, "path": "The lowest found. A lower one may exist.", "stages": [{"saddle_between": "the reactants' complex and the products' complex, by descents on the potential, whose saddle is like this one", "imaginary_mode_cm-1": "1064i", "enthalpy_over_the_free_reactants_at_298_K_kJ_mol": {"ωB97M-V": 44.1, "PW6B95-D3(BJ)": 32.3, "PBE0-D3(BJ)": 20.6, "r²SCAN-D4": 15.5, "range": "28.6 kJ/mol, 102% of their mean size", "signs": "agree"}, "of_which_zero_point_kJ_mol": 0.2, "entropy_at_298_K_J_mol_K": -151.6, "parting": ["Rh–C 2.20 Å, order 0.47; summed over that group's 5 donor atoms, 1.86", "H–I 2.05 Å, order 0.47"], "forming": ["Rh–I 3.93 Å, order 0.09", "H–C 1.41 Å, order 0.40"], "charge_on_the_first_reactants_atoms_e": 0.39, "structure_Å": "Rh 0.00 0.00 0.00; C 2.42 -3.17 -0.41; H 2.48 -4.23 -0.71; H 2.18 -2.58 -1.30; H 3.42 -2.87 -0.07; C 1.37 -2.98 0.68; H 1.65 -3.57 1.57; H 0.39 -3.37 0.37; C 1.18 -1.56 1.13; C 2.04 -0.45 0.89; H 2.94 -0.47 0.28; C 1.50 0.70 1.54; H 1.93 1.70 1.52; C 0.29 0.32 2.16; H -0.36 0.97 2.75; C 0.08 -1.12 1.98; H -0.35 -1.75 2.76; C -1.86 0.94 -0.44; H -2.42 0.89 0.49; C -0.82 1.89 -0.53; H -0.69 2.55 0.34; C -0.20 2.40 -1.81; H 0.73 2.92 -1.54; H -0.86 3.15 -2.28; C 0.13 1.26 -2.79; H 0.96 1.56 -3.45; H -0.73 1.06 -3.46; C 0.50 -0.03 -2.06; H 1.55 -0.32 -2.13; C -0.44 -1.04 -1.79; H -0.06 -2.06 -1.67; C -1.91 -0.96 -2.15; H -2.41 -1.81 -1.67; H -2.03 -1.07 -3.24; C -2.57 0.34 -1.65; H -2.62 1.10 -2.45; H -3.61 0.12 -1.36; I -2.89 -2.40 1.16; H -1.11 -1.39 1.28"}], "lowest_complexes_found": [{"what": "the products' complex", "enthalpy_over_the_free_reactants_at_298_K_kJ_mol": {"ωB97M-V": -41.1, "PW6B95-D3(BJ)": -41.9, "PBE0-D3(BJ)": -45.8, "r²SCAN-D4": -41.5, "range": "4.7 kJ/mol, 11% of their mean size", "signs": "agree"}, "entropy_at_298_K_J_mol_K": -156.9, "parting": ["Rh–C 2.15 Å, order 0.51; summed over that group's 5 donor atoms, 2.31", "H–I 2.74 Å, order 0.00"], "forming": ["Rh–I 2.72 Å, order 0.79", "H–C 1.09 Å, order 0.94"], "charge_on_the_first_reactants_atoms_e": 0.29}]}], "rates": {"°C": [100, 200, 300, 400], "log10_rate_constant_cm3_per_molecule_and_s": {"ωB97M-V": [-20.6, -19.1, -18.2, -17.5], "PW6B95-D3(BJ)": [-18.9, -17.8, -17.1, -16.6], "PBE0-D3(BJ)": [-17.3, -16.5, -16.0, -15.6], "r²SCAN-D4": [-16.6, -16.0, -15.6, -15.3], "range": [4.0, 3.1, 2.6, 2.2]}, "ωB97M-V_log10_chance_per_collision": [-10.9, -9.5, -8.6, -8.0], "ωB97M-V_limited_at_300_°C_by": "a saddle", "ωB97M-V_tunnelling_factor_at_the_highest_saddle": [1.0, 1.0, 1.0, 1.0]}, "run_times": ["search over shapes, conformers and spins, with the learned potential OrbMol-v2 (37 atoms): 287 s on 16 vCPUs (AMD EPYC).", "ωB97X-D3(BJ) relaxations and vibrations, and single points in four functionals, in PySCF (37 atoms): 8,662 s on 16 vCPUs (Intel Xeon).", "search over shapes, conformers and spins, with the learned potential OrbMol-v2, 3 runs (2 to 22 atoms): 7 to 55 s each on 4 vCPUs (AMD EPYC, Intel Xeon).", "ωB97X-D3(BJ) relaxations and vibrations, and single points in four functionals, in PySCF, 2 runs (2 to 17 atoms): 11 to 633 s each on 4 vCPUs (AMD EPYC).", "ωB97X-D3(BJ) relaxations and vibrations, and single points in four functionals, in PySCF (22 atoms): 3,278 s on 8 vCPUs (AMD EPYC).", "search for a reaction's path, with the learned potential OrbMol-v2, 2 runs (39 atoms): 3,079 to 3,972 s each on 16 vCPUs (AMD EPYC, Intel Xeon).", "ωB97X-D3(BJ) saddle search and vibrations, and single points in four functionals, in PySCF (39 atoms): 10,576 s on 16 vCPUs (AMD EPYC).", "ωB97X-D3(BJ) relaxation of a complex, its vibrations, and single points in four functionals, in PySCF (39 atoms): 13,832 s on 16 vCPUs (AMD EPYC)."]}